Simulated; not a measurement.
{"series": "Ordered monolayers: R = octyl; bare rutile SnO₂(110); 2.33 molecules per nm²", "what_changes": "the head", "about": "These values are gathered from the members' own records, and the series may have further members that aren't given here. A pair of members is compared in the methods that have both. The methods disagree on it if two put it in opposite orders, each by more than any stated margin, and it's otherwise too close to tell if one is within that margin. Signs are counted likewise. A percentage is null where the mean size is within the margin. Agreement between methods doesn't show that they're right.", "quantities": [{"quantity": "the energy of the equation, per molecule, in eV", "methods_and_checks": ["Plane-wave PAW DFT in VASP 6.6.1, at 0 K with no vibrations. rev-vdW-DF2 relaxed the structures, and r²SCAN+rVV10, optB88-vdW and BEEF-vdW are single points on those. These calculations missed our marks against measured monolayers, as their changes of work function are off by 69 to 87%, mostly too negative, and their energies are unchecked. A second, harder search of 55 random layers found a packing over 0.1 eV lower for 3 of them, by up to 0.3 eV (16%). It moved their changes of work function, which depend strongly on the packing, by about 0.14 eV (12%) on average, and by up to 1.6 eV."], "members": [{"member": "R–COOH → RCOO* + H*", "rev-vdW-DF2": -3.03, "r²SCAN+rVV10": -3.44, "optB88-vdW": -3.37, "BEEF-vdW": -2.69}, {"member": "R–NH₂ → RNH₂*", "rev-vdW-DF2": -2.53, "r²SCAN+rVV10": -2.76, "optB88-vdW": -2.86, "BEEF-vdW": -2.03}, {"member": "R–OH → RO* + H*", "rev-vdW-DF2": -2.39, "r²SCAN+rVV10": -2.64, "optB88-vdW": -2.71, "BEEF-vdW": -1.94}, {"member": "R–PO(OH)₂ → RPO₃H* + H*", "note": "Protons moved as it relaxed. In each cell the molecules have given 2 to the face, where by the equation they give 1. The values are of the relaxed structure.", "rev-vdW-DF2": -4.21, "r²SCAN+rVV10": -4.8, "optB88-vdW": -4.58, "BEEF-vdW": -3.57}, {"member": "R–SH → RS* + H*", "rev-vdW-DF2": -2.54, "r²SCAN+rVV10": -2.81, "optB88-vdW": -2.84, "BEEF-vdW": -2.06}, {"member": "R–SO₃H → RSO₃* + H*", "rev-vdW-DF2": -3.46, "r²SCAN+rVV10": -3.94, "optB88-vdW": -3.86, "BEEF-vdW": -3.08}], "agreement": {"margin": 0.1, "all methods": {"on_each_member's_sign": {"agree": 6, "disagree": 0}, "on_each_pair's_order": {"agree": 13, "disagree": 0, "too_close_to_tell": 2}}, "r²SCAN+rVV10 against rev-vdW-DF2": {"on_each_member's_sign": {"agree": 6, "disagree": 0}, "on_each_pair's_order": {"agree": 14, "disagree": 0, "too_close_to_tell": 1}, "mean_difference": -0.372, "mean_absolute_difference_as_percent_of_the_mean_size": 12.3, "mean_absolute_difference_in_changes_between_members_as_percent_of_their_mean_size": 21.2}, "optB88-vdW against rev-vdW-DF2": {"on_each_member's_sign": {"agree": 6, "disagree": 0}, "on_each_pair's_order": {"agree": 14, "disagree": 0, "too_close_to_tell": 1}, "mean_difference": -0.343, "mean_absolute_difference_as_percent_of_the_mean_size": 11.3, "mean_absolute_difference_in_changes_between_members_as_percent_of_their_mean_size": 5.3}, "BEEF-vdW against rev-vdW-DF2": {"on_each_member's_sign": {"agree": 6, "disagree": 0}, "on_each_pair's_order": {"agree": 13, "disagree": 0, "too_close_to_tell": 2}, "mean_difference": 0.465, "mean_absolute_difference_as_percent_of_the_mean_size": 15.4, "mean_absolute_difference_in_changes_between_members_as_percent_of_their_mean_size": 15.3}}}, {"quantity": "the change of work function, in eV", "methods_and_checks": ["Plane-wave PAW DFT in VASP 6.6.1, at 0 K with no vibrations. rev-vdW-DF2 relaxed the structures, and r²SCAN+rVV10, optB88-vdW and BEEF-vdW are single points on those. These calculations missed our marks against measured monolayers, as their changes of work function are off by 69 to 87%, mostly too negative, and their energies are unchecked. A second, harder search of 55 random layers found a packing over 0.1 eV lower for 3 of them, by up to 0.3 eV (16%). It moved their changes of work function, which depend strongly on the packing, by about 0.14 eV (12%) on average, and by up to 1.6 eV."], "members": [{"member": "R–COOH → RCOO* + H*", "rev-vdW-DF2": -1.94, "r²SCAN+rVV10": -2.02, "optB88-vdW": -1.94, "BEEF-vdW": -1.89}, {"member": "R–NH₂ → RNH₂*", "rev-vdW-DF2": -2.2, "r²SCAN+rVV10": -2.26, "optB88-vdW": -2.2, "BEEF-vdW": -2.18}, {"member": "R–OH → RO* + H*", "rev-vdW-DF2": -1.24, "r²SCAN+rVV10": -1.28, "optB88-vdW": -1.24, "BEEF-vdW": -1.19}, {"member": "R–PO(OH)₂ → RPO₃H* + H*", "note": "Protons moved as it relaxed. In each cell the molecules have given 2 to the face, where by the equation they give 1. The values are of the relaxed structure.", "rev-vdW-DF2": -1.26, "r²SCAN+rVV10": -1.28, "optB88-vdW": -1.25, "BEEF-vdW": -1.16}, {"member": "R–SH → RS* + H*", "rev-vdW-DF2": -1.37, "r²SCAN+rVV10": -1.34, "optB88-vdW": -1.36, "BEEF-vdW": -1.29}, {"member": "R–SO₃H → RSO₃* + H*", "rev-vdW-DF2": -1.21, "r²SCAN+rVV10": -1.25, "optB88-vdW": -1.21, "BEEF-vdW": -1.17}], "agreement": {"margin": 0.3, "all methods": {"on_each_member's_sign": {"agree": 6, "disagree": 0}, "on_each_pair's_order": {"agree": 8, "disagree": 0, "too_close_to_tell": 7}}, "r²SCAN+rVV10 against rev-vdW-DF2": {"on_each_member's_sign": {"agree": 6, "disagree": 0}, "on_each_pair's_order": {"agree": 8, "disagree": 0, "too_close_to_tell": 7}, "mean_difference": -0.035, "mean_absolute_difference_as_percent_of_the_mean_size": 2.9, "mean_absolute_difference_in_changes_between_members_as_percent_of_their_mean_size": 9.4}, "optB88-vdW against rev-vdW-DF2": {"on_each_member's_sign": {"agree": 6, "disagree": 0}, "on_each_pair's_order": {"agree": 8, "disagree": 0, "too_close_to_tell": 7}, "mean_difference": 0.00333, "mean_absolute_difference_as_percent_of_the_mean_size": 0.2, "mean_absolute_difference_in_changes_between_members_as_percent_of_their_mean_size": 1.1}, "BEEF-vdW against rev-vdW-DF2": {"on_each_member's_sign": {"agree": 6, "disagree": 0}, "on_each_pair's_order": {"agree": 8, "disagree": 0, "too_close_to_tell": 7}, "mean_difference": 0.0567, "mean_absolute_difference_as_percent_of_the_mean_size": 3.7, "mean_absolute_difference_in_changes_between_members_as_percent_of_their_mean_size": 7.3}}}]}